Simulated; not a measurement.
{"material": "P4/nmm SnO(001) on Pnma LaAsTe(100)", "family": "junctions of semiconductors and insulators", "design": {"substrate": "LaAsTe", "film": "SnO", "fit": 1}, "method": "One abrupt interface between two stoichiometric slabs in vacuum, at 0 K, with the film strained to the substrate. Indices are on the axes of each space group's standard setting. Each crystal was relaxed beforehand in r²SCAN+rVV10 in VASP. The learned potential PET-MAD ranked its faces and endings, and with D3 chose the arrangement, and but for magnetic metals and some other magnets set the film's thinning and inner displacements and each slab's far face, which DFT holds as they are. r²SCAN+rVV10 in our DFT code (PAW, 480 eV, dipole correction) relaxed up to 6 Å on each side of the interface, and the same atoms of each slab alone, for up to three pairs of endings. The values are those of the pair with the highest work of separation less the cost of its two cuts, which is the potential's less what the bare slabs gain in DFT. Band edges are those of the unstrained bulk crystals in HSE06, plus any spin–orbit shift from r²SCAN in VASP, lined up by the atoms' potentials in each slab's middle, and followed to the interface along any field there.", "check_against_measurements": {"summary": "The valence offsets were compared with published measurements on 103 pairs, whatever face was measured, and the conduction offsets on 40, many of them derived from measured gaps. They were 0.91 and 0.93 eV off (root mean square). Half of the valence offsets were within 0.38 eV, but 19 missed by over 1 eV, and the worst by 3.9 eV. Sorted afterwards, those with a face that is said to be made neutral by a partly filled plane, or with a warning of a field, did no better than predicting no change, and those with a gap of over 6 eV were about 1.2 eV off. The work and the dipole are unchecked. About a fifth of the library was added after this comparison: most of its magnets, ordered alloys and semimetals, every crystal of over 24 atoms, and those with Pr, Nd or a noble gas.", "properties": {"valence offset": {"bar": "missed, with a mean error in a change of 0.92 eV, against a bar of 0.35 and 1.76 for predicting no change", "least_change_taken_as_resolved": "0.95 eV"}, "conduction offset": {"bar": "missed, with a mean error in a change of 0.70 eV, against a bar of 0.35 and 1.42 for predicting no change", "least_change_taken_as_resolved": "0.95 eV"}}}, "warnings": ["Spin–orbit coupling may close or invert LaAsTe's gap, which these edges don't allow for, so they may be out by a few tenths of an eV.", "Nothing tests how far the two crystals would react in time, or whether this interface could be grown. Other faces, endings or oxygen contents can give very different values."], "caution": "Some of these results are doubtful; see the notes after them.", "substrate": {"formula": "LaAsTe", "space_group": "Pnma", "lattice_lengths_A": [7.898, 4.183, 10.36], "face": "(100)", "cells_in_the_ending": 1, "outer_planes_before_relaxing": "La, AsTe at 1.5 Å, AsTe at 2.9 Å", "on_the_relaxed_bare_face": "each element's outermost atom lies at a depth of 0.0 Å for La, 0.9 Å for Te and 1.1 Å for As", "hse06_gap_eV": 0.46, "r2scan_rvv10_gap_without_spin_orbit_coupling_eV": 0.27, "spin_orbit_coupling_included": true, "bare_ionisation_energy_eV": 2.62, "bare_electron_affinity_eV": 2.17}, "film": {"formula": "SnO", "space_group": "P4/nmm", "lattice_lengths_A": [3.797, 3.797, 4.771], "face": "(001)", "cells_in_the_ending": 1, "outer_planes_before_relaxing": "Sn, O₂ at 1.2 Å, Sn at 2.3 Å", "on_the_relaxed_bare_face": "each element's outermost atom lies at a depth of 0.0 Å for Sn and 1.1 Å for O", "note": "The lattice lengths are the unstrained crystal's, and the bare levels the strained film's.", "hse06_gap_eV": 0.24, "r2scan_rvv10_gap_without_spin_orbit_coupling_eV": -0.01, "spin_orbit_coupling_included": true, "bare_ionisation_energy_eV": 4.32, "bare_electron_affinity_eV": 4.08}, "fit": "6 cells of SnO(001) on 2 of LaAsTe(100), with [1-20] along [010], in 86.7 Å² and 192 atoms; the film is strained by +4.6% and −4.2% in the plane and +0.6% along its normal", "values": {"valence_offset_eV": -0.42, "conduction_offset_eV": -0.63, "work_of_separation_J_per_m2": 0.43, "shortest_distance_across_A": 3.45, "interface_dipole_eV": 1.28, "alignment": "a broken gap (type III), with the lower conduction edge in SnO and the higher valence edge in LaAsTe"}, "standard_errors": {"valence_offset_eV": 0.2, "conduction_offset_eV": 0.2, "interface_dipole_eV": 0.2}, "definitions": {"valence_offset_eV": "The film's valence edge less the substrate's.", "conduction_offset_eV": "The film's conduction edge less the substrate's.", "work_of_separation_J_per_m2": "The energy to part the interface into two relaxed slabs, with the film still strained.", "shortest_distance_across_A": "The shortest distance between an atom of the substrate and one of the film.", "interface_dipole_eV": "How far joining raises the film's levels against the substrate's, from where a common vacuum level puts them.", "standard_errors": "Rough allowances for tied endings, a field in a slab, charge in r²SCAN's bands or a semimetal's gap on the k-mesh. They aren't statistical, and leave out the method's own error."}, "search": ["the learned potential PET-MAD, with D3's dispersion, relaxed 32 placings, and has a work of separation of 0.51 J/m² for this one", "LaAsTe ends, before relaxing and in one cell of its face, in La, AsTe at 1.5 Å, AsTe at 2.9 Å", "SnO ends, before relaxing and in one cell of its face, in Sn, O₂ at 1.2 Å, Sn at 2.3 Å"], "other_endings": [], "bonding": "shortest distance across 3.45 Å (Sn–La, the film's atom first); contacts within 1.17 times their covalent radii and 0.7 Å of both atoms' shortest: Sn–La 5.8 per nm² at 3.45–3.82 Å", "structure": {"cell_A": [[-8.367, 0.0, 0.0], [-4.183, -10.36, 0.0], [0.0, 0.0, 61.44]], "symbols": "La Te As As Te La La Te As As Te La La Te As As Te La La Te As As Te La La Te As As Te La La Te As As Te La La Te As As Te La La Te As As Te La La Te As As Te La La Te As As Te La La Te As As Te La La Te As As Te La Sn O O Sn Sn O O Sn Sn O O Sn Sn O O Sn Sn O O Sn Sn O O Sn Sn O O Sn Sn O O Sn Sn O O Sn Sn O O Sn Sn O O Sn Sn O O Sn Sn O O Sn Sn O O Sn Sn O O Sn Sn O O Sn Sn O O Sn Sn O O Sn Sn O O Sn Sn O O Sn Sn O O Sn Sn O O Sn Sn O O Sn Sn O O Sn Sn O O Sn Sn O O Sn Sn O O Sn Sn O O Sn Sn O O Sn Sn O O Sn", "substrate_atoms": 72, "positions_from_the_learned_potential_A": [[-7.33, -3.54, 6.85], [-5.24, -1.4, 7.65], [-5.24, -5.5, 7.94], [-7.33, -4.75, 9.37], [-7.31, -8.75, 9.35], [-7.33, -1.44, 10.34], [-5.23, -6.85, 10.76], [-5.23, -3.55, 11.74], [-5.25, -9.93, 11.84], [-7.32, -0.4, 13.21], [-7.32, -6.74, 13.24], [-7.32, -3.57, 14.28], [-5.23, -8.75, 14.7], [-5.23, -1.56, 15.73], [-5.23, -5.58, 15.77], [-7.32, -4.78, 17.16], [-7.32, -8.8, 17.19], [-7.32, -1.61, 18.23], [-5.23, -6.79, 18.65], [-5.23, -3.62, 19.68], [-5.23, -9.96, 19.72], [-7.32, -0.4, 21.11], [-7.32, -6.74, 21.14], [-7.32, -3.57, 22.18], [-5.23, -8.75, 22.6], [-5.23, -1.56, 23.63], [-5.23, -5.58, 23.66], [-7.33, -4.75, 25.04], [-7.32, -8.74, 25.1], [-7.32, -1.66, 26.14], [-5.23, -6.67, 26.53], [-5.22, -3.6, 27.5], [-5.23, -9.96, 27.54], [-7.35, -0.35, 28.93], [-7.31, -6.59, 29.07], [-5.23, -8.66, 30.08], [-3.14, -3.54, 6.85], [-1.05, -1.4, 7.65], [-9.42, -5.5, 7.94], [-3.14, -4.75, 9.37], [-11.5, -8.75, 9.35], [-3.15, -1.44, 10.34], [-9.41, -6.85, 10.76], [-9.42, -3.55, 11.74], [-9.43, -9.93, 11.84], [-3.14, -0.4, 13.21], [-3.14, -6.74, 13.24], [-3.14, -3.57, 14.28], [-9.41, -8.75, 14.7], [-1.05, -1.56, 15.73], [-9.41, -5.58, 15.77], [-3.14, -4.78, 17.16], [-11.5, -8.8, 17.19], [-3.14, -1.61, 18.23], [-9.41, -6.79, 18.65], [-9.41, -3.62, 19.68], [-9.41, -9.96, 19.72], [-3.14, -0.4, 21.11], [-3.14, -6.74, 21.14], [-3.14, -3.57, 22.18], [-9.41, -8.75, 22.6], [-1.05, -1.56, 23.63], [-9.41, -5.58, 23.66], [-3.14, -4.75, 25.03], [-11.51, -8.75, 25.11], [-3.14, -1.65, 26.14], [-9.42, -6.68, 26.55], [-9.41, -3.59, 27.5], [-9.42, -9.93, 27.6], [-3.19, -0.36, 28.93], [-3.11, -6.57, 29.09], [-9.43, -8.68, 30.21], [-5.92, -7.21, 54.59], [-4.18, -6.35, 53.48], [-5.22, -8.94, 53.39], [-3.48, -8.08, 52.28], [-5.92, -7.22, 49.67], [-4.18, -6.36, 48.55], [-5.22, -8.95, 48.48], [-3.48, -8.09, 47.37], [-5.92, -7.22, 44.87], [-4.18, -6.36, 43.76], [-5.22, -8.95, 43.68], [-3.48, -8.09, 42.57], [-5.92, -7.22, 40.07], [-4.18, -6.36, 38.96], [-5.22, -8.95, 38.88], [-3.48, -8.09, 37.77], [-5.87, -7.04, 35.1], [-4.09, -6.23, 33.78], [-5.16, -8.8, 34.03], [-3.42, -8.17, 32.96], [-9.4, -8.94, 54.59], [-7.66, -8.08, 53.48], [-4.53, -0.31, 53.39], [-6.96, -9.8, 52.28], [-9.4, -8.95, 49.67], [-7.66, -8.09, 48.55], [-4.52, -0.31, 48.48], [-6.96, -9.81, 47.37], [-9.4, -8.95, 44.87], [-7.66, -8.09, 43.76], [-4.52, -0.31, 43.68], [-6.96, -9.81, 42.57], [-9.4, -8.95, 40.07], [-7.66, -8.09, 38.96], [-4.52, -0.31, 38.88], [-6.96, -9.81, 37.77], [-9.4, -9.04, 35.25], [-7.64, -8.02, 34.22], [-4.51, -0.19, 33.79], [-6.95, -9.63, 32.92], [-0.34, -0.31, 54.59], [-11.15, -9.8, 53.48], [-8.01, -2.03, 53.39], [-6.27, -1.17, 52.28], [-0.34, -0.31, 49.67], [-11.15, -9.81, 48.55], [-8.01, -2.04, 48.48], [-6.26, -1.18, 47.37], [-0.34, -0.31, 44.87], [-11.15, -9.81, 43.76], [-8.01, -2.04, 43.68], [-6.26, -1.18, 42.57], [-0.34, -0.31, 40.07], [-11.15, -9.81, 38.96], [-8.01, -2.04, 38.88], [-6.26, -1.18, 37.77], [-0.38, -0.41, 35.13], [-11.2, -9.98, 34.09], [-8.08, -2.17, 33.84], [-6.3, -1.18, 32.76], [-3.82, -2.03, 54.59], [-2.08, -1.17, 53.48], [-3.13, -3.76, 53.39], [-1.38, -2.9, 52.28], [-3.82, -2.04, 49.67], [-2.08, -1.18, 48.55], [-3.13, -3.77, 48.48], [-1.38, -2.91, 47.37], [-3.82, -2.04, 44.87], [-2.08, -1.18, 43.76], [-3.13, -3.77, 43.68], [-1.38, -2.91, 42.57], [-3.82, -2.04, 40.07], [-2.08, -1.18, 38.96], [-3.13, -3.77, 38.88], [-1.38, -2.91, 37.77], [-3.81, -1.98, 35.0], [-2.04, -1.02, 33.82], [-3.08, -3.62, 33.81], [-1.39, -2.89, 32.63], [-7.31, -3.76, 54.59], [-5.57, -2.9, 53.48], [-6.62, -5.49, 53.39], [-4.87, -4.62, 52.28], [-7.31, -3.77, 49.67], [-5.57, -2.91, 48.55], [-6.61, -5.49, 48.48], [-4.87, -4.63, 47.37], [-7.31, -3.77, 44.87], [-5.57, -2.91, 43.76], [-6.61, -5.49, 43.68], [-4.87, -4.63, 42.57], [-7.31, -3.77, 40.07], [-5.57, -2.91, 38.96], [-6.61, -5.49, 38.88], [-4.87, -4.63, 37.77], [-7.31, -3.83, 34.98], [-5.56, -2.84, 33.94], [-6.61, -5.48, 33.65], [-4.83, -4.55, 32.58], [-2.43, -5.49, 54.59], [-9.06, -4.62, 53.48], [-10.1, -7.21, 53.39], [-8.36, -6.35, 52.28], [-2.43, -5.49, 49.67], [-9.06, -4.63, 48.55], [-10.1, -7.22, 48.48], [-8.36, -6.36, 47.37], [-2.43, -5.49, 44.87], [-9.06, -4.63, 43.76], [-10.1, -7.22, 43.68], [-8.36, -6.36, 42.57], [-2.43, -5.49, 40.07], [-9.06, -4.63, 38.96], [-10.1, -7.22, 38.88], [-8.36, -6.36, 37.77], [-2.47, -5.42, 35.04], [-9.12, -4.79, 33.87], [-10.18, -7.42, 34.09], [-8.4, -6.47, 32.84]], "relaxed_positions_A": [[-7.33, -3.54, 6.85], [-5.24, -1.4, 7.65], [-5.24, -5.5, 7.94], [-7.33, -4.75, 9.37], [-7.31, -8.75, 9.35], [-7.33, -1.44, 10.34], [-5.23, -6.85, 10.76], [-5.23, -3.55, 11.74], [-5.25, -9.93, 11.84], [-7.32, -0.4, 13.21], [-7.32, -6.74, 13.24], [-7.32, -3.57, 14.28], [-5.23, -8.75, 14.7], [-5.23, -1.56, 15.73], [-5.23, -5.58, 15.77], [-7.32, -4.78, 17.16], [-7.32, -8.8, 17.19], [-7.32, -1.61, 18.23], [-5.23, -6.79, 18.65], [-5.23, -3.62, 19.68], [-5.23, -9.96, 19.72], [-7.32, -0.4, 21.11], [-7.32, -6.74, 21.14], [-7.32, -3.57, 22.18], [-5.23, -8.75, 22.6], [-5.23, -1.56, 23.63], [-5.23, -5.58, 23.66], [-7.32, -4.76, 25.08], [-7.32, -8.79, 25.16], [-7.31, -1.71, 26.11], [-5.21, -6.66, 26.53], [-5.23, -3.61, 27.52], [-5.22, -9.93, 27.43], [-7.34, -0.36, 28.92], [-7.29, -6.59, 29.1], [-5.22, -8.7, 30.05], [-3.14, -3.54, 6.85], [-1.05, -1.4, 7.65], [-9.42, -5.5, 7.94], [-3.14, -4.75, 9.37], [-11.5, -8.75, 9.35], [-3.15, -1.44, 10.34], [-9.41, -6.85, 10.76], [-9.42, -3.55, 11.74], [-9.43, -9.93, 11.84], [-3.14, -0.4, 13.21], [-3.14, -6.74, 13.24], [-3.14, -3.57, 14.28], [-9.41, -8.75, 14.7], [-1.05, -1.56, 15.73], [-9.41, -5.58, 15.77], [-3.14, -4.78, 17.16], [-11.5, -8.8, 17.19], [-3.14, -1.61, 18.23], [-9.41, -6.79, 18.65], [-9.41, -3.62, 19.68], [-9.41, -9.96, 19.72], [-3.14, -0.4, 21.11], [-3.14, -6.74, 21.14], [-3.14, -3.57, 22.18], [-9.41, -8.75, 22.6], [-1.05, -1.56, 23.63], [-9.41, -5.58, 23.66], [-3.13, -4.76, 25.08], [-11.5, -8.79, 25.16], [-3.14, -1.71, 26.11], [-9.4, -6.68, 26.54], [-9.41, -3.61, 27.5], [-9.4, -9.94, 27.5], [-3.15, -0.38, 28.92], [-3.1, -6.57, 29.14], [-9.4, -8.68, 30.15], [-5.93, -7.22, 54.41], [-4.19, -6.35, 53.3], [-5.24, -8.94, 53.21], [-3.49, -8.08, 52.1], [-5.93, -7.22, 49.48], [-4.19, -6.36, 48.37], [-5.23, -8.95, 48.3], [-3.49, -8.09, 47.18], [-5.93, -7.22, 44.69], [-4.19, -6.36, 43.57], [-5.23, -8.95, 43.5], [-3.49, -8.09, 42.39], [-5.93, -7.22, 39.89], [-4.19, -6.36, 38.78], [-5.23, -8.95, 38.7], [-3.49, -8.09, 37.59], [-5.9, -7.07, 35.12], [-4.11, -6.24, 33.82], [-5.17, -8.81, 34.05], [-3.45, -8.16, 32.96], [-9.42, -8.94, 54.41], [-7.68, -8.08, 53.3], [-4.54, -0.31, 53.21], [-6.98, -9.81, 52.1], [-9.42, -8.95, 49.48], [-7.67, -8.09, 48.37], [-4.54, -0.32, 48.3], [-6.97, -9.81, 47.18], [-9.42, -8.95, 44.69], [-7.67, -8.09, 43.57], [-4.54, -0.32, 43.5], [-6.97, -9.81, 42.39], [-9.42, -8.95, 39.89], [-7.67, -8.09, 38.78], [-4.54, -0.32, 38.7], [-6.97, -9.81, 37.59], [-9.42, -9.05, 35.23], [-7.66, -8.05, 34.2], [-4.51, -0.22, 33.82], [-6.96, -9.67, 32.92], [-0.35, -0.31, 54.41], [-11.16, -9.81, 53.3], [-8.02, -2.04, 53.21], [-6.28, -1.17, 52.1], [-0.35, -0.32, 49.48], [-11.16, -9.82, 48.37], [-8.02, -2.04, 48.3], [-6.28, -1.18, 47.18], [-0.35, -0.32, 44.69], [-11.16, -9.82, 43.57], [-8.02, -2.04, 43.5], [-6.28, -1.18, 42.39], [-0.35, -0.32, 39.89], [-11.16, -9.82, 38.78], [-8.02, -2.04, 38.7], [-6.28, -1.18, 37.59], [-0.37, -0.42, 35.13], [-11.22, -10.01, 34.07], [-8.09, -2.2, 33.85], [-6.31, -1.22, 32.77], [-3.84, -2.04, 54.41], [-2.1, -1.17, 53.3], [-3.14, -3.76, 53.21], [-1.4, -2.9, 52.1], [-3.84, -2.04, 49.48], [-2.1, -1.18, 48.37], [-3.14, -3.77, 48.3], [-1.4, -2.91, 47.18], [-3.84, -2.04, 44.69], [-2.1, -1.18, 43.57], [-3.14, -3.77, 43.5], [-1.4, -2.91, 42.39], [-3.84, -2.04, 39.89], [-2.1, -1.18, 38.78], [-3.14, -3.77, 38.7], [-1.4, -2.91, 37.59], [-3.82, -2.01, 35.04], [-2.04, -1.04, 33.86], [-3.08, -3.63, 33.85], [-1.41, -2.92, 32.65], [-7.32, -3.76, 54.41], [-5.58, -2.9, 53.3], [-6.63, -5.49, 53.21], [-4.88, -4.63, 52.1], [-7.32, -3.77, 49.48], [-5.58, -2.91, 48.37], [-6.63, -5.5, 48.3], [-4.88, -4.63, 47.18], [-7.32, -3.77, 44.69], [-5.58, -2.91, 43.57], [-6.63, -5.5, 43.5], [-4.88, -4.63, 42.39], [-7.32, -3.77, 39.89], [-5.58, -2.91, 38.78], [-6.63, -5.5, 38.7], [-4.88, -4.63, 37.59], [-7.33, -3.84, 35.0], [-5.57, -2.86, 33.98], [-6.63, -5.51, 33.69], [-4.85, -4.57, 32.62], [-2.44, -5.49, 54.41], [-9.07, -4.63, 53.3], [-10.12, -7.22, 53.21], [-8.37, -6.35, 52.1], [-2.44, -5.5, 49.48], [-9.07, -4.64, 48.37], [-10.11, -7.22, 48.3], [-8.37, -6.36, 47.18], [-2.44, -5.5, 44.69], [-9.07, -4.64, 43.57], [-10.11, -7.22, 43.5], [-8.37, -6.36, 42.39], [-2.44, -5.5, 39.89], [-9.07, -4.64, 38.78], [-10.11, -7.22, 38.7], [-8.37, -6.36, 37.59], [-2.47, -5.44, 35.06], [-9.14, -4.8, 33.88], [-10.2, -7.43, 34.08], [-8.42, -6.48, 32.83]], "largest_force_eV_per_A": 0.032}, "notes_on_the_results": {"warnings": ["Alone, the slab of LaAsTe has states deep in its gap, as a face that isn't fully reconstructed does. Its bare levels, the dipole and the work may therefore be far from a real surface's, and so may the line-up where the crystals hardly bond.", "r²SCAN all but closes SnO's gap, so its edges are less sure.", "In r²SCAN's narrower gaps the two crystals' bands overlap, so charge that passes between them may make the offsets too small."]}, "run_times": ["structure search with the learned potential PET-MAD and D3 (192 atoms): 666 s on 16 vCPUs (Intel Xeon).", "r²SCAN+rVV10 potentials and edges of a bulk crystal in our DFT code, 2 runs (4 to 12 atoms): 7 to 10 s each on 16 vCPUs (Intel Xeon).", "HSE06 band edges of a bulk crystal in our DFT code, 2 runs (4 to 12 atoms): 8 to 24 s each on 16 vCPUs (AMD EPYC).", "r²SCAN+rVV10 relaxation of a slab in our DFT code, 3 runs (72 to 192 atoms): 77 to 479 s each on 16 vCPUs (AMD EPYC).", "r²SCAN+rVV10 single point of a slab in our DFT code, 3 runs (72 to 192 atoms): 67 to 422 s each on 16 vCPUs (AMD EPYC)."]}